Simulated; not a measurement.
{"formula": "SmH2I", "space_group": "R-3m", "property": "orbital make-up of the electronic states", "method": {"name": "r²SCAN+rVV10, with Löwdin's projections of the states", "program": "our DFT code", "known_error": "In our tests on 61 crystals, our DFT code and VASP agreed within 0.05 eV on a centre and 1 point on a share nine times in ten, but another choice of orbitals often changes a share by 10 to 60% of itself, and typically moves a centre by 0.1 eV, or by 0.3 for an early metal's d and 0.7 for a metal's p."}, "notes": ["Our DFT code projects the states on free atoms' orbitals, made orthogonal by Löwdin's method, and our own script averages over energy, so counts and shares are approximate.", "A shell's centre is the mean energy of the middle 80% of its filled states, over all its element's atoms, and its marks are the means around their 10% and 90% points. Its count includes its share of the bonds, so a formally empty shell has one too.", "Energies are from the valence-band top, and states are counted down to −12 eV, or −17 for Sm 5d and I 5p. A shell may have gaps between its marks, so its centre is a mean and needn't be a level. Weight in a distant band can pull a mark far out, and the centre too.", "The shares of the highest filled and the lowest empty state are means over any states that are degenerate with them. Those within 0.3 eV can differ, since a flatter band nearby can outweigh that state.", "The rest of the states lies in shells that aren't named, such as most elements' outer s, or in no orbital, as between the atoms. Most metals' empty p shells aren't projected on, so their neighbours' counts and shares take in part of that weight.", "The d shell of Sm is wide enough to take in part of the neighbours' states, so its weight in the filled states can be too high.", "These states are calculated without spin–orbit coupling, which would split I 5p.", "The remaining notes are on the crystal's structure and ground state.", "Sm is calculated as trivalent, with its 4f electrons held in the core, so their moment and levels are left out. Its PAW file is pslibrary's, regenerated with an added f projector that was set by agreement with VASP.", "Sm's empty 4f level may really lie below the conduction band, and narrow the gap.", "The gap in r²SCAN+rVV10 is typically 20 to 30% too narrow, by our tests.", "The ground state's values with spin–orbit coupling are our DFT code's without it, plus the changes that VASP finds in r²SCAN, since our DFT code can't add it with our PAW files that hold 4f electrons in the core."], "values": {"filled_shells": {"Sm 5d": {"electrons_per_atom": 2.0, "centre_eV": -3.16, "lower_mark_eV": null, "upper_mark_eV": -1.8}, "H 1s": {"electrons_per_atom": 1.2, "centre_eV": -3.45, "lower_mark_eV": -5.3, "upper_mark_eV": -1.9}, "I 5p": {"electrons_per_atom": 5.2, "centre_eV": -2.59, "lower_mark_eV": -4.1, "upper_mark_eV": -1.5}}, "shares_within_0.3_eV_of_the_valence_band_top_percent": {"H 1s": 75, "I 5p": 14, "Sm 5d": 8, "the rest": 3}, "shares_within_0.3_eV_of_the_conduction_band_bottom_percent": {"Sm 5d": 83, "I 5p": 12, "H 1s": 1, "the rest": 5}, "shares_of_the_highest_filled_state_percent": {"H 1s": 89, "I 5p": 5, "Sm 5d": 1, "the rest": 4}, "shares_of_the_lowest_empty_state_percent": {"Sm 5d": 76, "I 5p": 18, "H 1s": 1, "the rest": 5}}, "structure": {"cell": {"a": 3.932, "c": 33.446}, "sites": [["Sm", "6c", 0, 0, 0.118], ["H", "6c", 0, 0, 0.1865], ["H", "6c", 0, 0, 0.4562], ["I", "6c", 0, 0, 0.2808]], "relaxed_in": "r²SCAN+rVV10", "starting_structure": "a guess, made by putting other elements into another crystal's structure, and relaxing or resizing it with learned potentials"}, "ground_state": {"method": "r²SCAN+rVV10", "program": "our DFT code", "energy_above_hull_meV_per_atom": 0, "magnetic_order_without_4f_moments": "none"}, "notes_on_the_results": {"notes": ["Part of Sm 5d lies far down, among the s bands, which pull its lower mark down to −6.2 eV, so that isn't given as a value."]}, "run_times": {"this_property": ["Our DFT code, r²SCAN+rVV10 single point with density of states (8 atoms, 8×8×8 k-mesh, 16×16×16 k-mesh for the density of states): 22 s on 16 vCPUs (Intel Xeon)."]}}